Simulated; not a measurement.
{"property": "ideal shear strength", "host": "Mo3Si", "host_structure": "Cr3Si-type", "load": "shear on (0 0 1) along [1 1 0]", "series": ["Ideal strengths of Cr3Si-type Mo3Si", "The ideal strength of Cr3Si-type crystals in shear on (0 0 1) along [1 1 0]"], "definition": "The crystal's (0 0 1) planes, whose normal is z, are sheared evenly towards [1 1 0], which is x, with its atoms and the other five stresses relaxed. The ideal strength is the first peak of the true stress against the engineering strain, along a path that keeps the cell's periodicity and the symmetry that the load leaves. It is an upper bound for a crystal with no defects, and real ones usually fail far below it.", "method": "r²SCAN, PBEsol and RPBE each relaxed the crystal and followed its own path, in VASP 6.6.1 (a patched build), in a cell of 8 atoms with 686 k-points and Methfessel–Paxton smearing of 0.2 eV. All values are from plane waves to 600 eV and the PAW datasets Mo_sv_GW and Si. Stresses were corrected for the basis's Pulay stress. An optimiser of ours relaxed whatever the load's symmetry leaves free, until what was left should change the stress by about 1% or 0.02 GPa, though a point, even the peak, can be some 6% high where the crystal is about to give way. The highest point was then nudged, within that symmetry, and relaxed again more tightly. A fall of under 2% or 0.12 GPa isn't counted as a peak. The peak is the highest calculated point, so its strain can be off by half a step, and its stress can be about 2% low. The runs had no spin, and at the highest stress a start from parallel moments found no lower state. r²SCAN's path was tested near its highest stress, and further back if it was unstable there. The test took the phonons by finite displacements (Phonopy), at the 2 wavevectors of a supercell of 16 atoms with 168 k-points, and long waves in every direction from the elastic constants under that stress. It misses instabilities at other wavevectors, and any that has healed by that strain. Wavevectors are in the conventional cell's reciprocal vectors. There is no spin–orbit coupling, zero-point motion or temperature.", "known_errors": "On the cases calculated so far, the main method missed its check against published measurements, most of them taken from abstracts or at second hand: a crystal's lowest limit in shear differed from the stress at an indenter's first pop-in by 38% (1.9 GPa) at the median of 22 crystals, and was the higher in 12, and the order was right in 83% of the pairs whose measurements differ by over 30%. In a sample of cases, a finer k-mesh with less smearing moved most peaks by under 1%, but several metals' by up to 7%. Where a curve pauses, the mesh can also decide whether that pause counts as the first peak, and so change the value severalfold. Single points in a second code, our DFT code, on the same structures gave most peak stresses within 2%, and all over 1 GPa within 6%. A metal's first slope is less certain than its peak. ", "peak_stress_GPa": {"r2SCAN": 22.9, "PBEsol": 22.5, "RPBE": 20.2}, "agreement": "The methods span 2.7 GPa, or 12% of their mean size.", "strain_at_the_peak_percent": {"r2SCAN": 28.0, "PBEsol": 28.0, "RPBE": 28.0}, "how_the_path_ends": {"r2SCAN, PBEsol and RPBE": "The stress passes through a smooth peak."}, "earlier_instability": "In r²SCAN no tested phonon or long wave is clearly unstable at a strain of 24.5%, where the stress is 97% of its highest.", "peak_stress_over_modulus_under_this_load_r2SCAN": 0.192, "unstrained_crystal": {"space_group": "Pm-3n (223)", "conventional_cell_to_which_the_indices_refer": {"r2SCAN": {"a_ang": 4.885}, "PBEsol": {"a_ang": 4.863}, "RPBE": {"a_ang": 4.927}}, "modulus_under_this_load_from_the_elastic_constants_r2SCAN_GPa": 119, "the_same_from_a_parabola_through_the_path's_first_three_points_r2SCAN_GPa": 120, "structure_r2SCAN": {"cell_ang": [[3.454, -3.454, 0.0], [3.454, 3.454, 0.0], [0.0, 0.0, 4.885]], "atoms_ang": ["Mo 0.864 -0.864 2.442", "Mo 2.591 -2.591 2.442", "Mo 2.591 -0.864 0.000", "Mo 4.318 0.864 0.000", "Mo 1.727 1.727 1.221", "Mo 1.727 1.727 3.664", "Si 0.000 0.000 0.000", "Si 3.454 0.000 2.442"]}}, "path_r2SCAN": {"columns": ["strain_percent", "stress_GPa", "energy_meV_per_atom", "volume_change_percent", "strain_along_z_percent", "the_Mo–Si_bond_that_stretches_most_ang"], "rows": ["0.0 | 0.0 | 0.0 | 0.0 | 0.0 | 2.731", "1.4 | 1.67 | 1.1 | 0.0 | 0.0 | 2.743", "3.5 | 4.17 | 6.6 | 0.0 | 0.0 | 2.762", "7.0 | 8.28 | 26.4 | 0.2 | 0.2 | 2.798", "10.5 | 12.2 | 59.0 | 0.4 | 0.4 | 2.838", "14.0 | 15.7 | 103.4 | 0.8 | 0.8 | 2.884", "17.5 | 18.5 | 158.0 | 1.2 | 1.2 | 2.936", "21.0 | 20.7 | 220.8 | 1.8 | 1.7 | 2.993", "24.5 | 22.3 | 289.5 | 2.4 | 2.3 | 3.051", "28.0 | 22.9 | 361.0 | 3.1 | 3.1 | 3.111", "31.5 | 22.8 | 432.3 | 4.0 | 3.9 | 3.169", "35.0 | 22.0 | 501.1 | 5.1 | 5.3 | 3.203"]}, "tests_of_stability_r2SCAN": {"columns": ["strain_percent", "lowest_phonon", "stiffness_of_the_softest_long_wave_GPa"], "rows": ["24.5 | 2.38 THz at Γ | 31.5"]}, "path_PBEsol_strain_percent_and_stress_GPa": "0.0 0.0; 1.4 1.63; 3.5 4.07; 7.0 8.12; 10.5 12.0; 14.0 15.5; 17.5 18.3; 21.0 20.4; 24.5 21.9; 28.0 22.5; 31.5 21.9", "path_RPBE_strain_percent_and_stress_GPa": "0.0 0.0; 1.4 1.49; 3.5 3.74; 7.0 7.41; 10.5 10.9; 14.0 14.0; 17.5 16.5; 21.0 18.4; 24.5 19.7; 28.0 20.2; 31.5 19.5", "at_the_highest_stress_r2SCAN": {"space_group": "C2/c (15)", "stresses_xx_yy_zz_yz_xz_xy_GPa_tension_positive": [-0.01, -0.01, -0.02, 0.0, 22.9, 0.0], "bonds_in_the_cell_with_their_lengths_unstrained_and_here_ang": ["4 Mo–Si: 2.73 to 3.11", "4 Mo–Si: 2.73 to 2.99", "2 Mo–Mo: 2.44 to 2.61", "2 Mo–Mo: 2.44 to 2.46", "4 Mo–Si: 2.73 to 2.74", "4 Mo–Si: 2.73 to 2.72", "2 Mo–Mo: 2.44 to 2.43", "4 Mo–Si: 2.73 to 2.64", "4 Mo–Si: 2.73 to 2.53"], "new_neighbours_ang": ["4 Mo–Mo: 2.73", "2 Mo–Mo: 2.77"], "structure": {"cell_ang": [[3.457, -3.453, 0.0], [3.457, 3.453, 0.0], [1.368, 0.0, 5.035]], "atoms_ang": ["Mo 1.564 -0.858 2.549", "Mo 3.261 -2.596 2.486", "Mo 2.577 -0.858 -0.031", "Mo 4.337 0.858 0.031", "Mo 2.071 1.754 1.259", "Mo 2.754 1.699 3.776", "Si 0.000 0.000 0.000", "Si 4.141 0.000 2.517"]}}, "run_times": ["r²SCAN relaxation of the crystal, in VASP (8 atoms): 330 s on 32 vCPUs (AMD EPYC).", "r²SCAN relaxations along the path, in VASP, 2 runs (8 atoms): 1,369 to 1,437 s each on 32 vCPUs (AMD EPYC).", "r²SCAN single point at the peak, and a trial of moments, in VASP (8 atoms): 602 s on 32 vCPUs (AMD EPYC).", "r²SCAN phonons and stiffness of the unstrained crystal, in VASP (32 atoms): 2,490 s on 32 vCPUs (AMD EPYC).", "r²SCAN phonons and stiffness of the strained crystal, in VASP (16 atoms): 7,769 s on 32 vCPUs (AMD EPYC).", "PBEsol relaxation of the crystal, in VASP (8 atoms): 71 s on 32 vCPUs (AMD EPYC).", "PBEsol relaxations along the path, in VASP (8 atoms): 1,214 s on 32 vCPUs (AMD EPYC).", "RPBE relaxation of the crystal, in VASP (8 atoms): 46 s on 32 vCPUs (AMD EPYC).", "RPBE relaxations along the path, in VASP, 2 runs (8 atoms): 344 to 1,281 s each on 32 vCPUs (AMD EPYC)."]}